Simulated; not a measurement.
{"material": "Cmcm CaSO₄(010) on P4₂/mnm RuIn₃(001)", "family": "junctions of semiconductors and insulators", "design": {"substrate": "RuIn3", "film": "CaSO4", "fit": 1}, "method": "One abrupt interface between two stoichiometric slabs in vacuum, at 0 K, with the film strained to the substrate. Indices are on the axes of each space group's standard setting. Each crystal was relaxed beforehand in r²SCAN+rVV10 in VASP. The learned potential PET-MAD ranked its faces and endings, and with D3 chose the arrangement, and but for magnetic metals and some other magnets set the film's thinning and inner displacements and each slab's far face, which DFT holds as they are. r²SCAN+rVV10 in our DFT code (PAW, 480 eV, dipole correction) relaxed up to 6 Å on each side of the interface, and the same atoms of each slab alone, for up to three pairs of endings. The values are those of the pair with the highest work of separation less the cost of its two cuts, which is the potential's less what the bare slabs gain in DFT. Band edges are those of the unstrained bulk crystals in HSE06, plus any spin–orbit shift from r²SCAN in VASP, lined up by the atoms' potentials in each slab's middle, and followed to the interface along any field there.", "check_against_measurements": {"summary": "The valence offsets were compared with published measurements on 103 pairs, whatever face was measured, and the conduction offsets on 40, many of them derived from measured gaps. They were 0.91 and 0.93 eV off (root mean square). Half of the valence offsets were within 0.38 eV, but 19 missed by over 1 eV, and the worst by 3.9 eV. Sorted afterwards, those with a face that is said to be made neutral by a partly filled plane, or with a warning of a field, did no better than predicting no change, and those with a gap of over 6 eV were about 1.2 eV off. The work and the dipole are unchecked. About a fifth of the library was added after this comparison: most of its magnets, ordered alloys and semimetals, every crystal of over 24 atoms, and those with Pr, Nd or a noble gas.", "properties": {"valence offset": {"bar": "missed, with a mean error in a change of 0.92 eV, against a bar of 0.35 and 1.76 for predicting no change", "least_change_taken_as_resolved": "0.95 eV"}, "conduction offset": {"bar": "missed, with a mean error in a change of 0.70 eV, against a bar of 0.35 and 1.42 for predicting no change", "least_change_taken_as_resolved": "0.95 eV"}}}, "warnings": ["Nothing tests how far the two crystals would react in time, or whether this interface could be grown. Other faces, endings or oxygen contents can give very different values."], "caution": "Some of these results are doubtful; see the notes after them.", "substrate": {"formula": "RuIn3", "space_group": "P4_2/mnm", "lattice_lengths_A": [7.008, 7.008, 7.279], "face": "(001)", "cells_in_the_ending": 1, "outer_planes_before_relaxing": "In₂, Ru₂In₂ at 1.9 Å (the cut goes through a plane of In₄, and leaves it partly filled, with In₂)", "on_the_relaxed_bare_face": "each element's outermost atom lies at a depth of 0.0 Å for In and 1.5 Å for Ru", "hse06_gap_eV": 0.56, "r2scan_rvv10_gap_without_spin_orbit_coupling_eV": 0.38, "spin_orbit_coupling_included": true, "bare_ionisation_energy_eV": 4.29, "bare_electron_affinity_eV": 3.73}, "film": {"formula": "CaSO4", "space_group": "Cmcm", "lattice_lengths_A": [6.945, 6.18, 6.971], "face": "(010)", "cells_in_the_ending": 1, "outer_planes_before_relaxing": "O₂, CaS at 0.9 Å, O₂ at 1.2 Å, O₂ at 1.8 Å", "on_the_relaxed_bare_face": "each element's outermost atom lies at a depth of 0.0 Å for O, 0.8 Å for S and 0.9 Å for Ca", "note": "The lattice lengths are the unstrained crystal's, and the bare levels the strained film's.", "hse06_gap_eV": 8.22, "r2scan_rvv10_gap_without_spin_orbit_coupling_eV": 6.95, "spin_orbit_coupling_included": false, "bare_ionisation_energy_eV": 8.57, "bare_electron_affinity_eV": 0.35}, "fit": "1 cell of CaSO₄(010) on 1 of RuIn₃(001), with [100] along [100], in 49.1 Å² and 128 atoms; the film is strained by +0.9% and +0.5% in the plane and −0.1% along its normal", "values": {"valence_offset_eV": -4.49, "conduction_offset_eV": 3.17, "work_of_separation_J_per_m2": 0.37, "shortest_distance_across_A": 2.55, "interface_dipole_eV": -0.2, "alignment": "straddling (type I), with the lower conduction edge in RuIn₃ and the higher valence edge in RuIn₃"}, "standard_errors": {}, "definitions": {"valence_offset_eV": "The film's valence edge less the substrate's.", "conduction_offset_eV": "The film's conduction edge less the substrate's.", "work_of_separation_J_per_m2": "The energy to part the interface into two relaxed slabs, with the film still strained.", "shortest_distance_across_A": "The shortest distance between an atom of the substrate and one of the film.", "interface_dipole_eV": "How far joining raises the film's levels against the substrate's, from where a common vacuum level puts them."}, "search": ["the learned potential PET-MAD, with D3's dispersion, relaxed 48 placings of 2 pairs of endings, and has a work of separation of 0.55 J/m² for this one", "RuIn₃ ends, before relaxing and in one cell of its face, in In₂, Ru₂In₂ at 1.9 Å (the cut goes through a plane of In₄, and leaves it partly filled, with In₂)", "CaSO₄ ends, before relaxing and in one cell of its face, in O₂, CaS at 0.9 Å, O₂ at 1.2 Å, O₂ at 1.8 Å"], "other_endings": ["in the same DFT with RuIn₃ ending in another arrangement of the same planes, which ranks 0.18 J/m² behind: valence offset −4.17 eV, conduction offset +3.49 eV, dipole −0.02 eV and work of separation 0.36 J/m², with a bare ionisation energy of 4.43 eV for RuIn₃ and O–In nearest across (its joined cell's furthest atom, of In, moved 0.41 Å; less sure, for next to no gap in the joined cell and states deep in a bare slab's gap)"], "bonding": "shortest distance across 2.55 Å (O–In, the film's atom first); contacts within 1.17 times their covalent radii and 0.7 Å of both atoms' shortest: none", "structure": {"cell_A": [[7.008, 0.0, 0.0], [0.0, 7.008, 0.0], [0.0, 0.0, 57.6]], "symbols": "In In Ru Ru In In In In In In Ru Ru In In In In In In Ru Ru In In In In In In Ru Ru In In In In In In Ru Ru In In In In In In Ru Ru In In In In In In Ru Ru In In In In O O Ca S O O O O S Ca O O O O Ca S O O O O S Ca O O O O Ca S O O O O S Ca O O O O Ca S O O O O S Ca O O O O Ca S O O O O S Ca O O O O Ca S O O O O S Ca O O", "substrate_atoms": 56, "positions_from_the_learned_potential_A": [[4.77, 3.87, 6.76], [6.02, 1.07, 6.6], [5.84, 5.87, 8.14], [1.04, 1.08, 8.31], [0.53, 3.64, 7.91], [3.39, 6.98, 7.91], [1.09, 5.91, 9.84], [5.87, 1.13, 9.85], [4.59, 4.58, 10.04], [2.46, 2.39, 10.03], [4.6, 2.41, 11.78], [2.41, 4.6, 11.78], [0.01, 3.51, 11.72], [3.51, 7.0, 11.73], [2.42, 2.42, 13.46], [4.59, 4.59, 13.46], [5.92, 1.09, 13.66], [1.09, 5.92, 13.66], [5.92, 5.92, 15.38], [1.09, 1.09, 15.38], [0.0, 3.5, 15.38], [3.5, 0.0, 15.38], [1.09, 5.92, 17.1], [5.92, 1.09, 17.1], [4.59, 4.59, 17.3], [2.42, 2.42, 17.3], [4.6, 2.41, 19.02], [2.41, 4.6, 19.02], [0.0, 3.5, 19.02], [3.5, 0.0, 19.02], [2.42, 2.42, 20.74], [4.59, 4.59, 20.74], [5.92, 1.09, 20.94], [1.09, 5.92, 20.94], [5.92, 5.92, 22.66], [1.09, 1.09, 22.66], [0.0, 3.5, 22.66], [3.5, 0.0, 22.66], [1.09, 5.92, 24.38], [5.92, 1.09, 24.38], [4.59, 4.59, 24.58], [2.42, 2.42, 24.58], [4.6, 2.41, 26.26], [2.41, 4.6, 26.26], [0.01, 3.52, 26.31], [3.5, 7.0, 26.32], [2.42, 2.41, 27.99], [4.61, 4.56, 28.02], [5.91, 1.12, 28.16], [1.12, 5.91, 28.22], [5.93, 5.97, 29.75], [1.11, 1.17, 29.88], [0.06, 3.64, 30.19], [3.35, 6.44, 30.23], [5.89, 1.05, 31.39], [3.12, 2.28, 31.16], [3.5, 1.56, 51.0], [1.04, 1.56, 51.0], [5.77, 1.56, 50.13], [2.27, 1.56, 50.2], [5.76, 3.86, 49.95], [5.8, 6.27, 49.95], [2.27, 2.76, 49.3], [2.27, 0.36, 49.3], [5.78, 5.07, 49.1], [2.27, 5.07, 48.82], [4.58, 5.09, 48.2], [6.96, 5.05, 48.19], [6.97, 1.56, 47.94], [4.58, 1.57, 47.94], [2.27, 1.56, 47.13], [5.77, 1.57, 47.06], [2.35, 3.88, 46.75], [2.2, 6.25, 46.75], [5.79, 2.75, 46.18], [5.76, 0.38, 46.18], [2.28, 5.07, 45.86], [5.78, 5.07, 45.9], [1.08, 4.97, 45.0], [3.47, 5.16, 45.0], [3.46, 1.64, 44.84], [1.08, 1.48, 44.84], [5.78, 1.56, 43.99], [2.27, 1.56, 43.97], [5.86, 3.88, 43.66], [5.7, 6.25, 43.66], [2.18, 2.75, 43.09], [2.36, 0.37, 43.09], [5.78, 5.07, 42.78], [2.27, 5.07, 42.76], [4.58, 4.97, 41.92], [6.97, 5.16, 41.91], [6.97, 1.64, 41.75], [4.58, 1.48, 41.75], [2.27, 1.56, 40.91], [5.78, 1.56, 40.88], [2.35, 3.88, 40.57], [2.19, 6.25, 40.57], [5.69, 2.75, 40.01], [5.86, 0.37, 40.01], [2.27, 5.07, 39.69], [5.78, 5.07, 39.67], [1.08, 4.97, 38.83], [3.47, 5.16, 38.82], [3.46, 1.64, 38.67], [1.08, 1.48, 38.67], [5.78, 1.56, 37.86], [2.27, 1.56, 37.81], [5.74, 3.87, 37.42], [5.78, 6.26, 37.44], [2.21, 2.74, 36.91], [2.34, 0.38, 36.91], [5.76, 5.07, 36.55], [2.26, 5.07, 36.61], [4.57, 5.1, 35.67], [6.95, 5.07, 35.67], [6.96, 1.52, 35.53], [4.57, 1.58, 35.43], [2.26, 1.56, 34.86], [5.81, 1.59, 34.62], [2.3, 3.86, 34.37], [2.2, 6.27, 34.33], [5.88, 2.79, 33.76], [5.83, 0.4, 33.71], [2.18, 5.05, 33.48], [5.69, 5.07, 33.47], [0.93, 4.97, 32.71], [3.36, 5.07, 32.57]], "relaxed_positions_A": [[4.77, 3.87, 6.76], [6.02, 1.07, 6.6], [5.84, 5.87, 8.14], [1.04, 1.08, 8.31], [0.53, 3.64, 7.91], [3.39, 6.98, 7.91], [1.09, 5.91, 9.84], [5.87, 1.13, 9.85], [4.59, 4.58, 10.04], [2.46, 2.39, 10.03], [4.6, 2.41, 11.78], [2.41, 4.6, 11.78], [0.01, 3.51, 11.72], [3.51, 7.0, 11.73], [2.42, 2.42, 13.46], [4.59, 4.59, 13.46], [5.92, 1.09, 13.66], [1.09, 5.92, 13.66], [5.92, 5.92, 15.38], [1.09, 1.09, 15.38], [0.0, 3.5, 15.38], [3.5, 0.0, 15.38], [1.09, 5.92, 17.1], [5.92, 1.09, 17.1], [4.59, 4.59, 17.3], [2.42, 2.42, 17.3], [4.6, 2.41, 19.02], [2.41, 4.6, 19.02], [0.0, 3.5, 19.02], [3.5, 0.0, 19.02], [2.42, 2.42, 20.74], [4.59, 4.59, 20.74], [5.92, 1.09, 20.94], [1.09, 5.92, 20.94], [5.92, 5.92, 22.66], [1.09, 1.09, 22.66], [0.0, 3.5, 22.66], [3.5, 0.0, 22.66], [1.09, 5.92, 24.38], [5.92, 1.09, 24.38], [4.59, 4.59, 24.58], [2.42, 2.42, 24.58], [4.6, 2.41, 26.28], [2.43, 4.58, 26.3], [0.0, 3.53, 26.29], [3.48, 7.0, 26.29], [2.42, 2.4, 28.03], [4.63, 4.56, 28.05], [5.89, 1.1, 28.13], [1.17, 5.86, 28.27], [6.01, 6.03, 29.81], [1.01, 1.08, 29.93], [0.02, 3.61, 30.15], [3.4, 6.44, 30.15], [5.74, 1.17, 31.36], [2.98, 2.17, 31.25], [3.43, 1.57, 51.03], [0.97, 1.57, 51.03], [5.71, 1.58, 50.16], [2.2, 1.57, 50.23], [5.69, 3.88, 49.97], [5.74, 6.28, 49.98], [2.2, 2.77, 49.33], [2.2, 0.37, 49.32], [5.71, 5.08, 49.13], [2.2, 5.08, 48.85], [4.51, 5.1, 48.23], [6.9, 5.06, 48.22], [6.9, 1.57, 47.97], [4.52, 1.58, 47.97], [2.2, 1.57, 47.16], [5.71, 1.58, 47.09], [2.28, 3.89, 46.78], [2.14, 6.26, 46.78], [5.72, 2.76, 46.21], [5.7, 0.39, 46.21], [2.21, 5.08, 45.89], [5.71, 5.08, 45.93], [1.01, 4.98, 45.03], [3.4, 5.17, 45.03], [3.4, 1.65, 44.87], [1.01, 1.49, 44.87], [5.71, 1.57, 44.02], [2.21, 1.57, 44.0], [5.79, 3.89, 43.69], [5.63, 6.26, 43.69], [2.12, 2.76, 43.12], [2.29, 0.38, 43.12], [5.71, 5.08, 42.81], [2.21, 5.08, 42.79], [4.52, 4.98, 41.94], [6.9, 5.17, 41.94], [6.9, 1.65, 41.78], [4.52, 1.49, 41.78], [2.21, 1.57, 40.94], [5.71, 1.57, 40.91], [2.28, 3.89, 40.6], [2.13, 6.26, 40.6], [5.62, 2.76, 40.04], [5.8, 0.38, 40.04], [2.21, 5.08, 39.72], [5.71, 5.08, 39.7], [1.01, 4.98, 38.86], [3.4, 5.17, 38.85], [3.4, 1.65, 38.7], [1.01, 1.49, 38.7], [5.71, 1.58, 37.83], [2.21, 1.57, 37.83], [5.68, 3.9, 37.5], [5.71, 6.27, 37.53], [2.14, 2.75, 36.94], [2.27, 0.39, 36.94], [5.71, 5.09, 36.62], [2.2, 5.08, 36.6], [4.52, 5.12, 35.74], [6.9, 5.1, 35.76], [6.9, 1.5, 35.61], [4.51, 1.61, 35.57], [2.19, 1.56, 34.86], [5.72, 1.61, 34.71], [2.24, 3.88, 34.46], [2.16, 6.27, 34.43], [5.8, 2.83, 33.91], [5.7, 0.43, 33.8], [2.13, 5.06, 33.55], [5.63, 5.1, 33.45], [0.89, 4.99, 32.79], [3.32, 5.08, 32.67]], "largest_force_eV_per_A": 0.13}, "notes_on_the_results": {"warnings": ["Alone, the slab of RuIn₃ has states deep in its gap, as a face that isn't fully reconstructed does. Its bare levels, the dipole and the work may therefore be far from a real surface's, and so may the line-up where the crystals hardly bond."]}, "run_times": ["structure search with the learned potential PET-MAD and D3 (128 atoms): 341 s on 16 vCPUs (Intel Xeon).", "r²SCAN+rVV10 potentials and edges of a bulk crystal in our DFT code, 2 runs (12 to 16 atoms): 5 to 7 s each on 16 vCPUs (AMD EPYC).", "HSE06 band edges of a bulk crystal in our DFT code (16 atoms): 5 s on 60 vCPUs (AMD EPYC).", "HSE06 band edges of a bulk crystal in our DFT code (12 atoms): 8 s on 16 vCPUs (AMD EPYC).", "r²SCAN+rVV10 relaxation of a slab in our DFT code, 6 runs (56 to 128 atoms): 37 to 822 s each on 16 vCPUs (AMD EPYC, Intel Xeon).", "r²SCAN+rVV10 single point of a slab in our DFT code, 5 runs (56 to 128 atoms): 55 to 393 s each on 16 vCPUs (AMD EPYC, Intel Xeon)."]}